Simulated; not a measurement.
{"material": "Cmc2₁ Rb₂Se₃(010) on I-42d MgGeP₂(001)", "family": "junctions of semiconductors and insulators", "design": {"substrate": "MgGeP2", "film": "Rb2Se3", "fit": 1}, "method": "One abrupt interface between two stoichiometric slabs in vacuum, at 0 K, with the film strained to the substrate. Indices are on the axes of each space group's standard setting. Each crystal was relaxed beforehand in r²SCAN+rVV10 in VASP. The learned potential PET-MAD ranked its faces and endings, and with D3 chose the arrangement, and but for magnetic metals and some other magnets set the film's thinning and inner displacements and each slab's far face, which DFT holds as they are. r²SCAN+rVV10 in our DFT code (PAW, 480 eV, dipole correction) relaxed up to 6 Å on each side of the interface, and the same atoms of each slab alone, for up to three pairs of endings. The values are those of the pair with the highest work of separation less the cost of its two cuts, which is the potential's less what the bare slabs gain in DFT. Band edges are those of the unstrained bulk crystals in HSE06, plus any spin–orbit shift from r²SCAN in VASP, lined up by the atoms' potentials in each slab's middle, and followed to the interface along any field there.", "check_against_measurements": {"summary": "The valence offsets were compared with published measurements on 103 pairs, whatever face was measured, and the conduction offsets on 40, many of them derived from measured gaps. They were 0.91 and 0.93 eV off (root mean square). Half of the valence offsets were within 0.38 eV, but 19 missed by over 1 eV, and the worst by 3.9 eV. Sorted afterwards, those with a face that is said to be made neutral by a partly filled plane, or with a warning of a field, did no better than predicting no change, and those with a gap of over 6 eV were about 1.2 eV off. The work and the dipole are unchecked. About a fifth of the library was added after this comparison: most of its magnets, ordered alloys and semimetals, every crystal of over 24 atoms, and those with Pr, Nd or a noble gas.", "properties": {"valence offset": {"bar": "missed, with a mean error in a change of 0.92 eV, against a bar of 0.35 and 1.76 for predicting no change", "least_change_taken_as_resolved": "0.95 eV"}, "conduction offset": {"bar": "missed, with a mean error in a change of 0.70 eV, against a bar of 0.35 and 1.42 for predicting no change", "least_change_taken_as_resolved": "0.95 eV"}}}, "known_limit": "Our DFT code often warns that a k-mesh, which is shifted off Γ, lacks the crystal's symmetry. For 107 bulk crystals with that warning, the HSE06 gaps were within 0.1 eV of VASP's. Its effect on the slabs is untested.", "warnings": ["Nothing tests how far the two crystals would react in time, or whether this interface could be grown. Other faces, endings or oxygen contents can give very different values."], "caution": "Some of these results are doubtful; see the notes after them.", "substrate": {"formula": "MgGeP2", "space_group": "I-42d", "lattice_lengths_A": [5.746, 5.746, 10.588], "face": "(001)", "cells_in_the_ending": 1, "outer_planes_before_relaxing": "P, MgGe at 1.3 Å, P₂ at 2.6 Å (the cut goes through a plane of P₂, and leaves it partly filled, with P)", "on_the_relaxed_bare_face": "each element's outermost atom lies at a depth of 0.0 Å for P, 0.7 Å for Mg and 1.5 Å for Ge", "hse06_gap_eV": 2.09, "r2scan_rvv10_gap_without_spin_orbit_coupling_eV": 1.67, "spin_orbit_coupling_included": true, "bare_ionisation_energy_eV": 5.74, "bare_electron_affinity_eV": 3.65}, "film": {"formula": "Rb2Se3", "space_group": "Cmc2_1", "lattice_lengths_A": [7.808, 10.818, 7.88], "face": "(010)", "cells_in_the_ending": 1, "outer_planes_before_relaxing": "Rb₂, Se₂ at 0.9 Å, Se at 1.5 Å, Se at 2.3 Å", "on_the_relaxed_bare_face": "each element's outermost atom lies at a depth of 0.0 Å for Rb and 0.7 Å for Se", "note": "The lattice lengths are the unstrained crystal's, and the bare levels the strained film's.", "hse06_gap_eV": 1.54, "r2scan_rvv10_gap_without_spin_orbit_coupling_eV": 0.94, "spin_orbit_coupling_included": true, "bare_ionisation_energy_eV": 3.73, "bare_electron_affinity_eV": 2.19}, "fit": "1 cell of Rb₂Se₃(010) on 2 of MgGeP₂(001), with [100] along [110], in 66.0 Å² and 106 atoms; the film is strained by +4.1% and +3.1% in the plane and −2.3% along its normal", "values": {"valence_offset_eV": -0.24, "conduction_offset_eV": -0.79, "work_of_separation_J_per_m2": 0.79, "shortest_distance_across_A": 2.29, "interface_dipole_eV": -2.25, "alignment": "staggered (type II), with the lower conduction edge in Rb₂Se₃ and the higher valence edge in MgGeP₂"}, "standard_errors": {}, "definitions": {"valence_offset_eV": "The film's valence edge less the substrate's.", "conduction_offset_eV": "The film's conduction edge less the substrate's.", "work_of_separation_J_per_m2": "The energy to part the interface into two relaxed slabs, with the film still strained.", "shortest_distance_across_A": "The shortest distance between an atom of the substrate and one of the film.", "interface_dipole_eV": "How far joining raises the film's levels against the substrate's, from where a common vacuum level puts them."}, "search": ["the learned potential PET-MAD, with D3's dispersion, relaxed 64 placings, and has a work of separation of 0.83 J/m² for this one", "MgGeP₂ ends, before relaxing and in one cell of its face, in P, MgGe at 1.3 Å, P₂ at 2.6 Å (the cut goes through a plane of P₂, and leaves it partly filled, with P)", "Rb₂Se₃ ends, before relaxing and in one cell of its face, in Rb₂, Se₂ at 0.9 Å, Se at 1.5 Å, Se at 2.3 Å"], "other_endings": [], "bonding": "shortest distance across 2.29 Å (Se–P, the film's atom first); contacts within 1.17 times their covalent radii and 0.7 Å of both atoms' shortest: Se–P 3.0 per nm² at 2.29–2.30 Å, Se–Mg 1.5 per nm² at 2.60 Å, Rb–Ge 3.0 per nm² at 3.25–3.64 Å, Rb–Mg 1.5 per nm² at 3.92 Å", "structure": {"cell_A": [[5.746, 5.746, 0.0], [-5.746, 5.746, 0.0], [0.0, 0.0, 57.6]], "symbols": "P Mg Ge P P Mg Ge P P Mg Ge P P Mg Ge P P Mg Ge P P Mg Ge P P Mg Ge P P Mg Ge P P Mg Ge P P Mg Ge P P Mg Ge P P Mg Ge P P Mg Ge P P Mg Ge P Rb Rb Se Se Se Se Se Se Rb Rb Rb Rb Se Se Se Se Se Se Rb Rb Rb Rb Se Se Se Se Se Se Rb Rb Rb Rb Se Se Se Se Se Se Rb Rb Rb Rb Se Se Se Se Se Se Rb Rb", "substrate_atoms": 56, "positions_from_the_learned_potential_A": [[1.78, 5.03, 6.62], [2.58, 3.06, 7.91], [-5.31, 5.41, 8.26], [1.27, 1.48, 9.4], [-1.27, 9.96, 9.3], [-2.8, 5.75, 10.65], [-0.02, 2.87, 10.76], [-1.44, 7.34, 12.06], [1.46, 4.16, 12.01], [0.0, 0.0, 13.36], [2.87, 2.87, 13.36], [4.14, 4.31, 14.69], [-4.14, 7.18, 14.69], [0.0, 2.87, 16.01], [-2.87, 5.75, 16.01], [1.44, 4.48, 17.33], [-1.44, 7.01, 17.33], [2.87, 2.87, 18.66], [0.0, 0.0, 18.66], [1.23, 1.47, 19.98], [-1.3, 10.1, 19.95], [-2.86, 5.75, 21.16], [-0.02, 2.84, 21.42], [-1.47, 7.44, 22.34], [1.28, 4.06, 22.94], [-5.06, 5.42, 24.65], [-2.49, 8.78, 23.96], [-2.75, 6.58, 25.0], [-3.96, 5.03, 6.62], [2.58, 8.8, 7.91], [0.43, 5.41, 8.26], [1.27, 7.23, 9.4], [-1.27, 4.21, 9.3], [2.94, 5.75, 10.65], [-0.02, 8.61, 10.76], [-1.44, 1.6, 12.06], [1.46, 9.91, 12.01], [0.0, 5.75, 13.36], [-2.87, 2.87, 13.36], [-1.61, 4.31, 14.69], [1.61, 7.18, 14.69], [0.0, 8.62, 16.01], [2.87, 5.75, 16.01], [-4.31, 4.48, 17.33], [4.31, 7.01, 17.33], [-2.87, 2.87, 18.66], [0.0, 5.75, 18.66], [1.33, 7.13, 19.99], [-1.24, 4.25, 19.98], [2.8, 5.6, 21.49], [0.02, 8.66, 21.15], [-1.28, 1.39, 22.86], [1.47, 9.91, 22.52], [-0.18, 6.04, 23.97], [2.57, 8.18, 23.49], [1.6, 7.35, 25.34], [-2.76, 4.5, 50.98], [-1.88, 9.36, 50.86], [3.24, 6.92, 50.24], [0.57, 4.25, 50.23], [0.94, 6.56, 49.75], [-4.81, 6.56, 49.01], [0.55, 9.99, 48.49], [-2.5, 6.93, 48.48], [-1.65, 3.38, 47.71], [2.8, 4.69, 47.41], [-0.04, 7.54, 45.9], [-4.56, 6.3, 45.62], [0.35, 4.06, 44.95], [3.45, 7.12, 44.95], [-1.95, 3.68, 44.42], [-1.96, 9.43, 43.66], [-2.3, 7.12, 43.14], [0.34, 9.8, 43.13], [1.19, 6.3, 42.47], [-0.04, 1.79, 42.18], [-2.92, 4.67, 40.62], [-1.68, 9.17, 40.34], [3.22, 6.93, 39.67], [0.58, 4.25, 39.66], [0.92, 6.56, 39.14], [-4.83, 6.56, 38.38], [0.58, 9.99, 37.86], [-2.53, 6.93, 37.85], [-1.68, 3.43, 37.18], [2.83, 4.66, 36.9], [-0.04, 7.54, 35.33], [-4.56, 6.3, 35.05], [0.35, 4.06, 34.39], [3.45, 7.12, 34.38], [-1.95, 3.68, 33.86], [-1.96, 9.43, 33.1], [-2.3, 7.12, 32.58], [0.34, 9.8, 32.57], [1.19, 6.3, 31.9], [-0.04, 1.79, 31.62], [-3.0, 4.67, 30.04], [-1.51, 9.17, 29.75], [3.11, 7.07, 29.16], [0.55, 4.26, 29.17], [0.83, 6.56, 28.63], [0.37, 0.76, 27.76], [0.66, 9.19, 26.35], [-3.03, 6.8, 27.26], [-1.47, 3.41, 26.55], [3.02, 4.69, 26.76]], "relaxed_positions_A": [[1.78, 5.03, 6.62], [2.58, 3.06, 7.91], [-5.31, 5.41, 8.26], [1.27, 1.48, 9.4], [-1.27, 9.96, 9.3], [-2.8, 5.75, 10.65], [-0.02, 2.87, 10.76], [-1.44, 7.34, 12.06], [1.46, 4.16, 12.01], [0.0, 0.0, 13.36], [2.87, 2.87, 13.36], [4.14, 4.31, 14.69], [-4.14, 7.18, 14.69], [0.0, 2.87, 16.01], [-2.87, 5.75, 16.01], [1.44, 4.48, 17.33], [-1.44, 7.01, 17.33], [2.87, 2.87, 18.66], [0.0, 0.0, 18.66], [1.24, 1.47, 19.99], [-1.3, 10.09, 19.97], [-2.86, 5.75, 21.17], [-0.03, 2.85, 21.4], [-1.48, 7.43, 22.37], [1.27, 4.03, 22.95], [-5.02, 5.42, 24.7], [-2.46, 8.79, 23.98], [-2.7, 6.57, 25.04], [-3.96, 5.03, 6.62], [2.58, 8.8, 7.91], [0.43, 5.41, 8.26], [1.27, 7.23, 9.4], [-1.27, 4.21, 9.3], [2.94, 5.75, 10.65], [-0.02, 8.61, 10.76], [-1.44, 1.6, 12.06], [1.46, 9.91, 12.01], [0.0, 5.75, 13.36], [-2.87, 2.87, 13.36], [-1.61, 4.31, 14.69], [1.61, 7.18, 14.69], [0.0, 8.62, 16.01], [2.87, 5.75, 16.01], [-4.31, 4.48, 17.33], [4.31, 7.01, 17.33], [-2.87, 2.87, 18.66], [0.0, 5.75, 18.66], [1.34, 7.13, 20.0], [-1.26, 4.26, 19.97], [2.79, 5.58, 21.52], [0.03, 8.64, 21.17], [-1.28, 1.41, 22.87], [1.45, 9.93, 22.54], [-0.16, 6.04, 23.95], [2.56, 8.19, 23.5], [1.61, 7.34, 25.35], [-2.76, 4.5, 50.99], [-1.89, 9.36, 50.87], [3.24, 6.92, 50.25], [0.56, 4.25, 50.24], [0.93, 6.56, 49.76], [-4.81, 6.55, 49.02], [0.55, 9.99, 48.5], [-2.51, 6.93, 48.49], [-1.65, 3.38, 47.72], [2.79, 4.68, 47.42], [-0.05, 7.54, 45.91], [-4.56, 6.3, 45.63], [0.34, 4.05, 44.96], [3.44, 7.12, 44.95], [-1.96, 3.68, 44.43], [-1.96, 9.43, 43.67], [-2.3, 7.11, 43.15], [0.34, 9.8, 43.14], [1.19, 6.3, 42.48], [-0.05, 1.79, 42.19], [-2.92, 4.66, 40.63], [-1.69, 9.17, 40.35], [3.22, 6.93, 39.68], [0.57, 4.24, 39.67], [0.91, 6.55, 39.15], [-4.84, 6.55, 38.39], [0.57, 9.99, 37.87], [-2.54, 6.92, 37.86], [-1.69, 3.42, 37.19], [2.82, 4.66, 36.91], [-0.05, 7.54, 35.34], [-4.56, 6.3, 35.06], [0.34, 4.05, 34.4], [3.44, 7.12, 34.39], [-1.96, 3.68, 33.86], [-1.96, 9.43, 33.11], [-2.3, 7.11, 32.59], [0.34, 9.8, 32.58], [1.19, 6.3, 31.91], [-0.05, 1.79, 31.63], [-3.02, 4.66, 30.02], [-1.52, 9.16, 29.75], [3.14, 7.03, 29.18], [0.53, 4.27, 29.22], [0.85, 6.56, 28.65], [0.39, 0.76, 27.74], [0.64, 9.16, 26.35], [-2.99, 6.83, 27.3], [-1.47, 3.42, 26.56], [2.97, 4.67, 26.78]], "largest_force_eV_per_A": 0.061}, "notes_on_the_results": {"warnings": ["MgGeP₂'s bare levels, and so the dipole, are those of its partly filled plane, and may be far from a real surface's. So may the line-up, where the crystals hardly bond.", "The joined cell has rearranged, moving an atom of P in MgGeP₂ by 1.6 Å and an atom of Se in Rb₂Se₃ by 1.3 Å, and another search could end elsewhere.", "The crystals have begun to react or mix, and the values include that. These atoms have lost at least half of their shortest bonds to their own crystal, and are bonded to the other: 1 Se of Rb₂Se₃ (from Se to P)."]}, "run_times": ["structure search with the learned potential PET-MAD and D3 (106 atoms): 306 s on 16 vCPUs (AMD EPYC).", "r²SCAN+rVV10 potentials and edges of a bulk crystal in our DFT code, 2 runs (8 to 10 atoms): 5 to 10 s each on 16 vCPUs (AMD EPYC).", "HSE06 band edges of a bulk crystal in our DFT code, 2 runs (8 to 10 atoms): 10 to 28 s each on 16 vCPUs (AMD EPYC).", "r²SCAN+rVV10 relaxation of a slab in our DFT code, 3 runs (50 to 106 atoms): 36 to 82 s each on 16 vCPUs (AMD EPYC, Intel Xeon).", "r²SCAN+rVV10 single point of a slab in our DFT code, 3 runs (50 to 106 atoms): 52 to 254 s each on 16 vCPUs (AMD EPYC, Intel Xeon)."]}